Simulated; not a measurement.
{"formula": "Bi6ScNb3O18", "space_group": "P1", "property": "effective masses", "method": {"name": "r²SCAN without spin–orbit coupling or phonons, as the bare bands' conductivity masses, averaged over each edge's carriers at 300 K", "program": "The DFT code and BoltzTraP2 26.3.1", "known_error": "We have no test on bands as narrow as its holes', whose masses depend strongly on the functional, and whose real carriers often hop as small polarons, while in our tests the electrons' masses of 12 semiconductors were 8% off HSE06's."}, "notes": ["A carrier's mass is the harmonic mean over directions.", "The distance to the next band is the least at one k-point, among the states within 0.1 eV of the edge.", "Spin–orbit coupling on its heavy atoms can change the masses markedly.", "Values are capped at 50 mₑ. A heavier mass is only rough, and the interpolation's noise can make it far too light.", "Coordinates of k are in the reciprocal axes of the conventional cell."], "caution": "Some of these results are doubtful; see the notes after them.", "values": {"electron_mass_mₑ": 1.3, "electron_masses_by_direction_mₑ": {"along b": 0.66, "along a": 1.3, "normal to the ab plane": "over 50"}, "electron_density_of_states_mass_mₑ": 2.0, "effective_density_of_conduction_states_at_300_K_per_cm3": 7.4e+19, "conduction_bottom_at": "zone-boundary point k = (0, 0, 0.5)", "distance_to_the_next_conduction_band_eV": 0.4, "hole_mass_mₑ": 5.4, "hole_masses_by_direction_mₑ": {"at 4° from a": 2.6, "at 4° from the normal to the ac plane": 6.5, "normal to the ab plane": "over 50"}, "hole_density_of_states_mass_mₑ": 7.6, "effective_density_of_valence_states_at_300_K_per_cm3": 5.3e+20, "valence_top_at": "near k = (−0.25, 0.03, 0.08)", "distance_to_the_next_valence_band_eV": 0.01}, "structure": {"cell": {"a": 5.476, "b": 5.544, "c": 13.185, "alpha": 90.17, "beta": 101.79, "gamma": 90.32}, "sites": [["Bi", "1a", 0, 0, 0], ["Bi", "1a", 0.0317, 0.5111, 0.1928], ["Bi", "1a", 0.2593, 0.5137, 0.608], ["Bi", "1a", 0.436, 0.4673, 0.9967], ["Bi", "1a", 0.5877, 0.9864, 0.1987], ["Bi", "1a", 0.7403, 0.013, 0.6084], ["Sc", "1a", 0.3303, 0.0721, 0.7713], ["Nb", "1a", 0.1632, 0.0605, 0.4245], ["Nb", "1a", 0.6621, 0.5616, 0.4254], ["Nb", "1a", 0.8391, 0.5747, 0.7738], ["O", "1a", 0.0181, 0.0687, 0.2858], ["O", "1a", 0.0147, 0.3102, 0.7222], ["O", "1a", 0.0867, 0.7913, 0.7222], ["O", "1a", 0.2358, 0.2785, 0.099], ["O", "1a", 0.2644, 0.7705, 0.0996], ["O", "1a", 0.3254, 0.1157, 0.5934], ["O", "1a", 0.3349, 0.1011, 0.9215], ["O", "1a", 0.3681, 0.3761, 0.4198], ["O", "1a", 0.4535, 0.8793, 0.4226], ["O", "1a", 0.5232, 0.406, 0.7612], ["O", "1a", 0.6506, 0.8886, 0.7609], ["O", "1a", 0.6597, 0.6135, 0.5897], ["O", "1a", 0.6631, 0.5993, 0.2859], ["O", "1a", 0.7423, 0.2771, 0.1003], ["O", "1a", 0.7749, 0.7751, 0.1024], ["O", "1a", 0.9036, 0.3138, 0.4636], ["O", "1a", 0.9621, 0.8127, 0.4681], ["O", "1a", 0.9676, 0.5705, 0.9127]], "relaxed_in": "r²SCAN", "starting_structure": "a guess, made by putting other elements into another crystal's structure, and relaxing or resizing it with learned potentials"}, "ground_state": {"method": "r²SCAN", "program": "dft", "energy_above_hull_meV_per_atom": 0, "magnetic_order": "none"}, "notes_on_the_results": {"notes": ["Electrons, whose edge lies at the zone-boundary point k = (0, 0, 0.5): 0.66 mₑ along b, 1.29 along a and 2600 normal to the ab plane, with a harmonic mean of 1.31. Their density-of-states mass, with all bands and valleys, is 2.05 mₑ. At the edge's own wavevector, the next band lies 0.40 eV higher. Among the states within 0.1 eV of the edge, that vertical distance is no smaller.", "Holes, whose edge lies at a point near k = (−0.25, 0.03, 0.08): 2.60 mₑ at 4° from a, 6.52 at 4° from the normal to the ac plane and 64 normal to the ab plane, with a harmonic mean of 5.41. Their density-of-states mass, with all bands and valleys, is 7.63 mₑ. At the edge's own wavevector, the next band lies 0.28 eV lower. Among the states within 0.1 eV of the edge, that vertical distance falls to about 0.01 eV.", "HSE06 puts the valence top near k = (0.44, 0.45, −0.54), so the holes' masses may differ from these.", "The remaining notes are on the crystal's structure and ground state.", "Without spin–orbit coupling, a wide gap in r²SCAN of an oxide of Bi is typically within about 10% of the measured edge of absorption."]}, "run_times": {"this_property": ["r²SCAN single point with band energies, 6 runs (28 atoms, 30 k-points): from 17 s (bands at 1 k-point) to 1.9 min (bands at 304 k-points) on 16 vCPUs (AMD EPYC), summing to 7.9 min.", "BoltzTraP2, band interpolation and Boltzmann transport (28 atoms, 8 bands, 611 irreducible k-points): 9 s on 4 vCPUs (AMD EPYC).", "Together these used 2.1 vCPU-hours."]}}